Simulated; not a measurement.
{"material": "P4mm BaTiO₃(100) on F-43m TiPtGe(110)", "family": "junctions of semiconductors and insulators", "design": {"substrate": "TiPtGe", "film": "BaTiO3", "fit": 1}, "method": "One abrupt interface between two stoichiometric slabs in vacuum, at 0 K, with the film strained to the substrate. Indices are on the axes of each space group's standard setting. Each crystal was relaxed beforehand in r²SCAN+rVV10 in VASP. The learned potential PET-MAD ranked its faces and endings, and with D3 chose the arrangement, and but for magnetic metals and some other magnets set the film's thinning and inner displacements and each slab's far face, which DFT holds as they are. r²SCAN+rVV10 in our DFT code (PAW, 480 eV, dipole correction) relaxed up to 6 Å on each side of the interface, and the same atoms of each slab alone, for up to three pairs of endings. The values are those of the pair with the highest work of separation less the cost of its two cuts, which is the potential's less what the bare slabs gain in DFT. Band edges are those of the unstrained bulk crystals in HSE06, plus any spin–orbit shift from r²SCAN in VASP, lined up by the atoms' potentials in each slab's middle, and followed to the interface along any field there.", "check_against_measurements": {"summary": "The valence offsets were compared with published measurements on 103 pairs, whatever face was measured, and the conduction offsets on 40, many of them derived from measured gaps. They were 0.91 and 0.93 eV off (root mean square). Half of the valence offsets were within 0.38 eV, but 19 missed by over 1 eV, and the worst by 3.9 eV. Sorted afterwards, those with a face that is said to be made neutral by a partly filled plane, or with a warning of a field, did no better than predicting no change, and those with a gap of over 6 eV were about 1.2 eV off. The work and the dipole are unchecked. About a fifth of the library was added after this comparison: most of its magnets, ordered alloys and semimetals, every crystal of over 24 atoms, and those with Pr, Nd or a noble gas.", "properties": {"valence offset": {"bar": "missed, with a mean error in a change of 0.92 eV, against a bar of 0.35 and 1.76 for predicting no change", "least_change_taken_as_resolved": "0.95 eV"}, "conduction offset": {"bar": "missed, with a mean error in a change of 0.70 eV, against a bar of 0.35 and 1.42 for predicting no change", "least_change_taken_as_resolved": "0.95 eV"}}}, "known_limit": "Our DFT code often warns that a k-mesh, which is shifted off Γ, lacks the crystal's symmetry. For 107 bulk crystals with that warning, the HSE06 gaps were within 0.1 eV of VASP's. Its effect on the slabs is untested.", "warnings": ["Nothing tests how far the two crystals would react in time, or whether this interface could be grown. Other faces, endings or oxygen contents can give very different values."], "caution": "Some of these results are doubtful; see the notes after them.", "substrate": {"formula": "TiPtGe", "space_group": "F-43m", "lattice_lengths_A": [5.937, 5.937, 5.937], "face": "(110)", "cells_in_the_ending": 1, "outer_planes_before_relaxing": "TiPtGe, TiPtGe at 2.1 Å", "on_the_relaxed_bare_face": "each element's outermost atom lies at a depth of 0.0 Å for Ge, 0.1 Å for Ti and 0.2 Å for Pt", "hse06_gap_eV": 1.5, "r2scan_rvv10_gap_without_spin_orbit_coupling_eV": 1.1, "spin_orbit_coupling_included": true, "bare_ionisation_energy_eV": 4.76, "bare_electron_affinity_eV": 3.26}, "film": {"formula": "BaTiO3", "space_group": "P4mm", "lattice_lengths_A": [3.976, 3.976, 4.038], "face": "(100)", "cells_in_the_ending": 1, "outer_planes_before_relaxing": "TiO₂, BaO at 2.0 Å", "on_the_relaxed_bare_face": "each element's outermost atom lies at a depth of 0.0 Å for O, 0.1 Å for Ti and 1.9 Å for Ba", "note": "The lattice lengths are the unstrained crystal's, and the bare levels the strained film's.", "hse06_gap_eV": 3.28, "r2scan_rvv10_gap_without_spin_orbit_coupling_eV": 2.21, "spin_orbit_coupling_included": true, "bare_ionisation_energy_eV": 7.44, "bare_electron_affinity_eV": 4.16}, "fit": "3 cells of BaTiO₃(100) on 2 of TiPtGe(110), with [001] along [1-10], in 49.8 Å² and 141 atoms; the film is strained by +4.0% and −0.5% in the plane and −0.8% along its normal", "values": {"valence_offset_eV": -2.95, "conduction_offset_eV": -1.17, "work_of_separation_J_per_m2": 1.7, "shortest_distance_across_A": 1.98, "interface_dipole_eV": -0.27, "alignment": "staggered (type II), with the lower conduction edge in BaTiO₃ and the higher valence edge in TiPtGe"}, "standard_errors": {}, "definitions": {"valence_offset_eV": "The film's valence edge less the substrate's.", "conduction_offset_eV": "The film's conduction edge less the substrate's.", "work_of_separation_J_per_m2": "The energy to part the interface into two relaxed slabs, with the film still strained.", "shortest_distance_across_A": "The shortest distance between an atom of the substrate and one of the film.", "interface_dipole_eV": "How far joining raises the film's levels against the substrate's, from where a common vacuum level puts them."}, "search": ["the learned potential PET-MAD, with D3's dispersion, relaxed 32 placings of 2 pairs of endings, and has a work of separation of 1.91 J/m² for this one", "TiPtGe ends, before relaxing and in one cell of its face, in TiPtGe, TiPtGe at 2.1 Å", "BaTiO₃ ends, before relaxing and in one cell of its face, in TiO₂, BaO at 2.0 Å"], "other_endings": ["in the same DFT with BaTiO₃ ending in BaO, TiO₂ at 2.0 Å, which ranks 0.30 J/m² behind: valence offset −3.23 eV, conduction offset −1.45 eV, dipole −4.02 eV and work of separation 1.40 J/m², with a bare ionisation energy of 3.97 eV for BaTiO₃ and O–Ti nearest across (its joined cell's furthest atom, of O, moved 2.23 Å; less sure, for a field in a slab, charge in r²SCAN's own bands, states deep in a bare slab's gap, a rearranged joined cell and the start of a reaction or of mixing)"], "bonding": "shortest distance across 1.98 Å (O–Ti, the film's atom first); contacts within 1.17 times their covalent radii and 0.7 Å of both atoms' shortest: O–Ti 4.0 per nm² at 1.98–1.99 Å, O–Ge 2.0 per nm² at 2.00 Å, O–Pt 2.0 per nm² at 2.15 Å, Ti–Pt 2.0 per nm² at 2.58 Å", "structure": {"cell_A": [[4.198, 0.0, 0.0], [0.0, 11.874, 0.0], [0.0, 0.0, 56.0]], "symbols": "Ti Pt Ge Ti Pt Ge Ti Pt Ge Ti Pt Ge Ti Pt Ge Ti Pt Ge Ti Pt Ge Ti Pt Ge Ti Pt Ge Ti Pt Ge Ti Pt Ge Ti Pt Ge Ti Pt Ge Ti Pt Ge Ti Pt Ge Ti Pt Ge Ti Pt Ge Ti Pt Ge Ti Pt Ge Ti Pt Ge Ti Pt Ge Ti Pt Ge Ba O Ti O O Ba O Ti O O Ba O Ti O O Ba O Ti O O Ba O Ti O O Ba O Ti O O Ba O Ti O O Ba O Ti O O Ba O Ti O O Ba O Ti O O Ba O Ti O O Ba O Ti O O Ba O Ti O O Ba O Ti O O Ba O Ti O O", "substrate_atoms": 66, "positions_from_the_learned_potential_A": [[0.0, 11.85, 7.66], [2.1, 4.44, 7.74], [0.0, 2.99, 7.57], [2.1, 2.96, 9.69], [4.2, 1.47, 9.73], [2.1, 0.02, 9.73], [0.0, 0.0, 11.81], [2.1, 4.46, 11.8], [0.0, 2.97, 11.81], [2.1, 2.97, 13.9], [0.0, 1.48, 13.9], [2.1, 0.0, 13.9], [0.0, 0.0, 15.99], [2.1, 4.45, 15.99], [0.0, 2.97, 15.99], [2.1, 2.97, 18.09], [0.0, 1.48, 18.09], [2.1, 0.0, 18.09], [0.0, 0.0, 20.19], [2.1, 4.45, 20.19], [0.0, 2.97, 20.19], [2.1, 2.97, 22.29], [0.0, 1.48, 22.29], [2.1, 0.0, 22.29], [4.2, 0.07, 24.46], [2.1, 4.37, 24.4], [4.2, 2.91, 24.45], [2.1, 3.04, 26.6], [4.19, 1.55, 26.71], [2.1, 0.11, 26.48], [0.0, 11.59, 28.86], [2.08, 4.66, 28.65], [4.19, 3.25, 28.61], [0.0, 5.91, 7.66], [2.1, 10.37, 7.74], [0.0, 8.92, 7.57], [2.1, 8.89, 9.69], [4.2, 7.41, 9.73], [2.1, 5.96, 9.73], [0.0, 5.94, 11.81], [2.1, 10.4, 11.8], [0.0, 8.91, 11.81], [2.1, 8.91, 13.9], [0.0, 7.42, 13.9], [2.1, 5.94, 13.9], [0.0, 5.94, 15.99], [2.1, 10.39, 15.99], [0.0, 8.91, 15.99], [2.1, 8.91, 18.09], [0.0, 7.42, 18.09], [2.1, 5.94, 18.09], [0.0, 5.94, 20.19], [2.1, 10.39, 20.19], [0.0, 8.91, 20.19], [2.1, 8.91, 22.29], [0.0, 7.42, 22.29], [2.1, 5.94, 22.29], [0.0, 5.84, 24.31], [2.09, 10.46, 24.38], [4.19, 8.95, 24.3], [2.1, 8.78, 26.28], [4.19, 7.33, 26.27], [2.09, 5.89, 26.46], [4.19, 6.28, 28.7], [2.08, 10.29, 28.26], [4.18, 8.86, 28.27], [0.11, 0.75, 48.38], [2.02, 2.75, 48.43], [2.24, 2.72, 46.55], [4.09, 2.74, 46.55], [2.07, 0.77, 46.53], [0.08, 0.74, 44.52], [2.05, 2.75, 44.53], [2.25, 2.67, 42.58], [4.07, 2.75, 42.58], [2.06, 0.8, 42.58], [0.08, 0.74, 40.6], [2.05, 2.76, 40.61], [2.25, 2.67, 38.63], [4.07, 2.75, 38.63], [2.06, 0.8, 38.63], [0.08, 0.74, 36.66], [2.05, 2.76, 36.66], [2.23, 2.71, 34.75], [4.06, 2.75, 34.67], [2.05, 0.81, 34.69], [0.03, 0.76, 32.71], [2.07, 2.71, 32.61], [2.12, 2.63, 30.73], [4.14, 2.69, 30.53], [2.02, 0.82, 30.53], [0.11, 4.71, 48.38], [2.02, 6.71, 48.43], [2.24, 6.68, 46.55], [4.09, 6.69, 46.55], [2.07, 4.73, 46.53], [0.08, 4.7, 44.52], [2.05, 6.71, 44.53], [2.25, 6.63, 42.58], [4.07, 6.71, 42.58], [2.06, 4.75, 42.58], [0.08, 4.69, 40.6], [2.05, 6.72, 40.61], [2.25, 6.63, 38.63], [4.07, 6.71, 38.63], [2.06, 4.75, 38.63], [0.08, 4.69, 36.66], [2.05, 6.72, 36.66], [2.23, 6.64, 34.74], [4.06, 6.68, 34.68], [2.04, 4.72, 34.67], [0.02, 4.67, 32.66], [2.06, 6.67, 32.73], [2.1, 6.72, 30.86], [4.18, 6.65, 30.6], [2.09, 4.76, 30.83], [0.11, 8.67, 48.38], [2.02, 10.66, 48.43], [2.24, 10.64, 46.55], [4.09, 10.65, 46.55], [2.07, 8.68, 46.53], [0.08, 8.66, 44.52], [2.05, 10.67, 44.53], [2.25, 10.59, 42.58], [4.07, 10.67, 42.58], [2.06, 8.71, 42.58], [0.08, 8.65, 40.6], [2.05, 10.67, 40.61], [2.25, 10.59, 38.63], [4.07, 10.67, 38.63], [2.06, 8.71, 38.63], [0.08, 8.65, 36.66], [2.05, 10.67, 36.66], [2.23, 10.62, 34.73], [4.06, 10.66, 34.68], [2.06, 8.7, 34.66], [0.03, 8.67, 32.75], [2.05, 10.76, 32.73], [2.16, 10.55, 30.82], [4.12, 10.88, 30.7], [2.11, 8.69, 30.95]], "relaxed_positions_A": [[0.0, 11.85, 7.66], [2.1, 4.44, 7.74], [0.0, 2.99, 7.57], [2.1, 2.96, 9.69], [4.2, 1.47, 9.73], [2.1, 0.02, 9.73], [0.0, 0.0, 11.81], [2.1, 4.46, 11.8], [0.0, 2.97, 11.81], [2.1, 2.97, 13.9], [0.0, 1.48, 13.9], [2.1, 0.0, 13.9], [0.0, 0.0, 15.99], [2.1, 4.45, 15.99], [0.0, 2.97, 15.99], [2.1, 2.97, 18.09], [0.0, 1.48, 18.09], [2.1, 0.0, 18.09], [0.0, 0.0, 20.19], [2.1, 4.45, 20.19], [0.0, 2.97, 20.19], [2.1, 2.97, 22.29], [0.0, 1.48, 22.29], [2.1, 0.0, 22.29], [4.2, 0.07, 24.47], [2.1, 4.38, 24.42], [4.2, 2.92, 24.46], [2.1, 3.04, 26.66], [4.2, 1.57, 26.7], [2.11, 0.11, 26.49], [0.03, 11.61, 28.82], [2.07, 4.74, 28.69], [4.18, 3.28, 28.6], [0.0, 5.91, 7.66], [2.1, 10.37, 7.74], [0.0, 8.92, 7.57], [2.1, 8.89, 9.69], [4.2, 7.41, 9.73], [2.1, 5.96, 9.73], [0.0, 5.94, 11.81], [2.1, 10.4, 11.8], [0.0, 8.91, 11.81], [2.1, 8.91, 13.9], [0.0, 7.42, 13.9], [2.1, 5.94, 13.9], [0.0, 5.94, 15.99], [2.1, 10.39, 15.99], [0.0, 8.91, 15.99], [2.1, 8.91, 18.09], [0.0, 7.42, 18.09], [2.1, 5.94, 18.09], [0.0, 5.94, 20.19], [2.1, 10.39, 20.19], [0.0, 8.91, 20.19], [2.1, 8.91, 22.29], [0.0, 7.42, 22.29], [2.1, 5.94, 22.29], [-0.0, 5.84, 24.32], [2.1, 10.46, 24.37], [4.2, 8.96, 24.31], [2.1, 8.78, 26.27], [4.2, 7.33, 26.28], [2.1, 5.91, 26.47], [4.19, 6.34, 28.69], [2.1, 10.3, 28.27], [4.21, 8.91, 28.25], [0.11, 0.8, 48.39], [2.02, 2.8, 48.45], [2.24, 2.77, 46.57], [4.09, 2.79, 46.57], [2.06, 0.82, 46.54], [0.07, 0.79, 44.54], [2.04, 2.81, 44.55], [2.25, 2.72, 42.59], [4.06, 2.81, 42.59], [2.05, 0.85, 42.59], [0.07, 0.79, 40.62], [2.05, 2.81, 40.62], [2.25, 2.72, 38.64], [4.06, 2.81, 38.65], [2.05, 0.85, 38.65], [0.07, 0.79, 36.67], [2.05, 2.81, 36.67], [2.24, 2.78, 34.75], [4.06, 2.79, 34.68], [2.04, 0.84, 34.72], [0.04, 0.81, 32.73], [2.07, 2.76, 32.64], [2.13, 2.69, 30.78], [4.12, 2.76, 30.52], [2.0, 0.89, 30.63], [0.11, 4.76, 48.39], [2.02, 6.76, 48.45], [2.24, 6.73, 46.57], [4.09, 6.75, 46.57], [2.06, 4.78, 46.54], [0.07, 4.75, 44.54], [2.04, 6.76, 44.55], [2.25, 6.68, 42.59], [4.06, 6.76, 42.59], [2.05, 4.81, 42.59], [0.07, 4.75, 40.62], [2.05, 6.77, 40.62], [2.25, 6.68, 38.64], [4.06, 6.76, 38.65], [2.05, 4.81, 38.65], [0.07, 4.75, 36.67], [2.05, 6.77, 36.67], [2.22, 6.72, 34.72], [4.07, 6.73, 34.69], [2.03, 4.75, 34.69], [0.01, 4.75, 32.67], [2.06, 6.7, 32.74], [2.1, 6.79, 30.84], [4.16, 6.69, 30.64], [2.06, 4.79, 30.84], [0.11, 8.72, 48.39], [2.02, 10.72, 48.45], [2.24, 10.69, 46.57], [4.09, 10.7, 46.57], [2.06, 8.74, 46.54], [0.07, 8.71, 44.54], [2.04, 10.72, 44.55], [2.25, 10.64, 42.59], [4.06, 10.72, 42.59], [2.05, 8.76, 42.59], [0.07, 8.7, 40.62], [2.05, 10.73, 40.62], [2.25, 10.64, 38.64], [4.06, 10.72, 38.65], [2.05, 8.76, 38.65], [0.07, 8.7, 36.67], [2.05, 10.73, 36.67], [2.23, 10.7, 34.72], [4.06, 10.71, 34.7], [2.05, 8.73, 34.68], [0.04, 8.71, 32.75], [2.03, 10.81, 32.76], [2.2, 10.61, 30.83], [4.1, 10.95, 30.69], [2.11, 8.73, 30.97]], "largest_force_eV_per_A": 0.051}, "notes_on_the_results": {"warnings": ["Alone, the slab of TiPtGe has states deep in its gap, as a face that isn't fully reconstructed does. Its bare levels, the dipole and the work may therefore be far from a real surface's, and so may the line-up where the crystals hardly bond.", "The slab of BaTiO₃ carries a field, by which its levels are put 0.24 eV lower at the interface than in its middle. The values are less sure for that.", "In the slab of BaTiO₃, the elements' potentials have shifted from the bulk's by amounts that differ by 0.46 eV, and their mean places its edges."]}, "run_times": ["structure search with the learned potential PET-MAD and D3 (141 atoms): 326 s on 16 vCPUs (AMD EPYC).", "r²SCAN+rVV10 potentials and edges of a bulk crystal in our DFT code, 2 runs (3 to 5 atoms): 5 to 7 s each on 16 vCPUs (AMD EPYC, Intel Xeon).", "HSE06 band edges of a bulk crystal in our DFT code, 2 runs (3 to 5 atoms): 8 to 14 s each on 16 vCPUs (AMD EPYC, Intel Xeon).", "r²SCAN+rVV10 relaxation of a slab in our DFT code, 2 runs (141 atoms): 5,156 to 10,568 s each on 16 vCPUs (Intel Xeon).", "r²SCAN+rVV10 relaxation of a slab in our DFT code (141 atoms): 5,699 s on 16 vCPUs (Intel Xeon).", "r²SCAN+rVV10 single point of a slab in our DFT code (141 atoms): 3,288 s on 16 vCPUs (Intel Xeon).", "r²SCAN+rVV10 relaxation of a slab in our DFT code, 4 runs (66 to 141 atoms): 84 to 498 s each on 16 vCPUs (AMD EPYC, Intel Xeon).", "r²SCAN+rVV10 single point of a slab in our DFT code, 4 runs (66 to 141 atoms): 35 to 429 s each on 16 vCPUs (Intel Xeon)."]}